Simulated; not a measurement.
{"formula": "HfVRh6", "space_group": "P4/mmm", "property": "Bader charges", "method": {"name": "r²SCAN, with Bader's analysis of the density", "program": "our DFT code", "known_error": "In our tests on over 100 crystals, our DFT code's and VASP's mean charges of an element differed by 0.01 e in the median, and by about 0.3 e at most, in perchlorates, where our DFT code's match a calculation with all the electrons."}, "notes": ["A Bader charge is not an oxidation state: in a salt it's usually smaller, and in an alloy it also counts how the atoms share the space.", "Our own script averages the atoms' charges, and gives any maximum of the density on a bond between two like atoms of a non-metal or metalloid to those atoms.", "Electrons between the atoms, as in an electride, count as an atom's unless the density has a maximum there.", "The values leave out spin–orbit coupling."], "structure": {"cell": {"a": 5.458, "c": 3.822}, "sites": [["Hf", "1a", 0, 0, 0], ["V", "1c", 0.5, 0.5, 0], ["Rh", "2f", 0, 0.5, 0], ["Rh", "4k", 0.2592, 0.2592, 0.5]], "relaxed_in": "r²SCAN", "starting_structure": "a guess, made by putting other elements into another crystal's structure, and relaxing or resizing it with learned potentials"}, "values": {"mean_charges_e": {"Hf": 1.77, "V": 1.3, "Rh": -0.51}, "mean_basin_volumes_Å3": {"Hf": 11.5, "V": 9.3, "Rh": 15.5}}, "ground_state": {"method": "r²SCAN", "program": "our DFT code", "energy_above_hull_meV_per_atom": 12, "magnetic_order": "none"}, "run_times": {"this_property": ["Our DFT code, r²SCAN single point with Bader charges (8 atoms, 784 k-points): 25 s on 4 vCPUs (AMD EPYC)."]}}